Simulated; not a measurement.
{"series": "incorporation of an adatom, as the crystal changes (dopant: Zn; its sublattice: cation sites; face: (11-20); cover: none)", "what_changes": "the crystal", "about": "These values are gathered from the members' own records, and the series may have further members that aren't given here. A pair of members is compared in the methods that have both. The methods disagree on it if two put it in opposite orders, each by more than any stated margin, and it's otherwise too close to tell if one is within that margin. Signs are counted likewise. A percentage is null where the mean size is within the margin. Agreement between methods doesn't show that they're right.", "quantities": [{"quantity": "the incorporation energy, in eV", "methods_and_checks": ["Plane-wave PAW DFT on slabs in the DFT code, with no zero-point terms. A learned potential proposed the structures, r²SCAN+rVV10 converged them, and any other method is a single point on those. This sort of energy hasn't been checked against measurements. RPBE has no dispersion term, so can put a state that dispersion binds, as it does a large adsorbed molecule, far too high. The methods' agreement is therefore also counted without it."], "members": [{"member": "AlN", "r²SCAN+rVV10": 1.93, "HSE06-D3(BJ)": 1.95, "rev-vdW-DF2": 1.9, "RPBE": 1.97, "ωB97M-V": 1.87}, {"member": "GaN", "r²SCAN+rVV10": 0.3, "HSE06-D3(BJ)": 0.34, "rev-vdW-DF2": 0.25, "RPBE": 0.28, "ωB97M-V": 0.25}, {"member": "InN", "r²SCAN+rVV10": -0.43, "HSE06-D3(BJ)": -0.41, "rev-vdW-DF2": -0.46, "RPBE": -0.45}], "agreement": {"margin": 0.03, "all methods but RPBE": {"on_each_member's_sign": {"agree": 3, "disagree": 0}, "on_each_pair's_order": {"agree": 3, "disagree": 0}}, "all methods": {"on_each_member's_sign": {"agree": 3, "disagree": 0}, "on_each_pair's_order": {"agree": 3, "disagree": 0}}, "HSE06-D3(BJ) against r²SCAN+rVV10": {"on_each_member's_sign": {"agree": 3, "disagree": 0}, "on_each_pair's_order": {"agree": 3, "disagree": 0}, "mean_difference": 0.0267, "mean_absolute_difference_as_percent_of_the_mean_size": 3.0, "mean_absolute_difference_in_changes_between_members_as_percent_of_their_mean_size": 0.8}, "rev-vdW-DF2 against r²SCAN+rVV10": {"on_each_member's_sign": {"agree": 3, "disagree": 0}, "on_each_pair's_order": {"agree": 3, "disagree": 0}, "mean_difference": -0.0367, "mean_absolute_difference_as_percent_of_the_mean_size": 4.1, "mean_absolute_difference_in_changes_between_members_as_percent_of_their_mean_size": 0.8}, "ωB97M-V against r²SCAN+rVV10": {"on_each_member's_sign": {"agree": 2, "disagree": 0}, "on_each_pair's_order": {"agree": 1, "disagree": 0}, "mean_difference": -0.055, "mean_absolute_difference_as_percent_of_the_mean_size": 4.9, "mean_absolute_difference_in_changes_between_members_as_percent_of_their_mean_size": 0.6}, "RPBE against r²SCAN+rVV10": {"on_each_member's_sign": {"agree": 3, "disagree": 0}, "on_each_pair's_order": {"agree": 3, "disagree": 0}, "mean_difference": 0.0, "mean_absolute_difference_as_percent_of_the_mean_size": 3.0, "mean_absolute_difference_in_changes_between_members_as_percent_of_their_mean_size": 2.5}}}]}